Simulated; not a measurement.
{"series": "Reactions with Al(CH3)2Cl in the gas: exchange of ligands, by its Al–Cl, at a precursor's acac", "what_changes": "the precursor, which may be a fragment of one or the product of its earlier exchanges, and may never have been made", "about": "These values are gathered from the members' own records, and the series may have further members that aren't given here. A pair of members is compared in the methods that have both. The methods disagree on it if two put it in opposite orders, each by more than any stated margin, and it's otherwise too close to tell if one is within that margin. Signs are counted likewise. A percentage is null where the mean size is within the margin. Agreement between methods doesn't show that they're right.", "quantities": [{"quantity": "the reaction's enthalpy at 298 K, in kJ/mol", "methods_and_checks": ["Single points in def2-TZVPD in PySCF, on ωB97X-D3(BJ) structures (or in a few cases ωB97X-V's) that the learned potential OrbMol-v2 proposed, with harmonic thermal terms. Each is one reaction of free molecules in the gas, which was listed by rule, and the pair may react faster in another way. Against measurements on small molecules, ωB97M-V missed three of our five marks. Its reaction enthalpies are off by 7 kJ/mol on average (8%) in 27 cases with no transition metal, which passed, and by 20 (24%) in 14 with one, which missed. Its 16 rates of abstraction are off threefold on average, which passed. Its 12 other rates are off twentyfold, and their changes between like cases by 106%, which missed. The worst are its only two of transition metals: Ti(NMe2)4 with NH3 is ten million times too slow, for no known reason, and Fe(CO)4 with H2, which changes spin, 20,000 times too fast. Its 20 activation energies are off by 7 kJ/mol (42%), which missed. In that order CCSD(T), which lacks that Ti case, is off by 6%, 16%, elevenfold, eightfold and 21%. Four more cases have no calculated rate. Nearly all the rates are of silanes and germanes, and none is of Mo, W, Ru, Rh or Ir, nor of an exchange between centres, a silylation, an addition to an oxo or a transfer of O."], "members": [{"member": "Co(acac)2 + Al(CH3)2Cl → Co(acac)Cl + Al(acac)(CH3)2 (acac is acetylacetonate, C5H7O2) (Co(acac)2 as a quartet) (Co(acac)Cl as a quartet)", "ωB97M-V": -58.5, "PW6B95-D3(BJ)": -58.4, "PBE0-D3(BJ)": -55.8, "r²SCAN-D4": -60.3}, {"member": "Cu(acac)2 + Al(CH3)2Cl → Cu(acac)Cl + Al(acac)(CH3)2 (acac is acetylacetonate, C5H7O2)", "ωB97M-V": -75.0, "PW6B95-D3(BJ)": -78.6, "PBE0-D3(BJ)": -76.8, "r²SCAN-D4": -78.3}, {"member": "Ir(acac)(CO)2 + Al(CH3)2Cl → IrCl(CO)2 + Al(acac)(CH3)2 (acac is acetylacetonate, C5H7O2)", "note": "Its own record has doubts.", "ωB97M-V": -6.0, "PW6B95-D3(BJ)": -12.0, "PBE0-D3(BJ)": -9.5, "r²SCAN-D4": -11.1}, {"member": "Ir(acac)(cod) + Al(CH3)2Cl → Ir(cod)Cl + Al(acac)(CH3)2 (acac is acetylacetonate, C5H7O2) (cod is 1,5-cyclooctadiene, C8H12)", "note": "Its own record has doubts.", "ωB97M-V": -23.1, "PW6B95-D3(BJ)": -33.3, "PBE0-D3(BJ)": -29.5, "r²SCAN-D4": -27.1}, {"member": "MoO2(acac)2 + Al(CH3)2Cl → MoO2(acac)Cl + Al(acac)(CH3)2 (acac is acetylacetonate, C5H7O2)", "note": "Its own record has doubts.", "ωB97M-V": -76.7, "PW6B95-D3(BJ)": -82.8, "PBE0-D3(BJ)": -83.7, "r²SCAN-D4": -80.9}, {"member": "Ni(acac)2 + Al(CH3)2Cl → Ni(acac)Cl + Al(acac)(CH3)2 (acac is acetylacetonate, C5H7O2) (Ni(acac)2 as a triplet) (Ni(acac)Cl as a triplet)", "note": "Its own record has doubts.", "ωB97M-V": -65.4, "PW6B95-D3(BJ)": -67.7, "PBE0-D3(BJ)": -64.6, "r²SCAN-D4": -65.1}, {"member": "Pt(acac)2 + Al(CH3)2Cl → Pt(acac)Cl + Al(acac)(CH3)2 (acac is acetylacetonate, C5H7O2)", "note": "Its own record has doubts.", "ωB97M-V": 12.7, "PW6B95-D3(BJ)": 15.3, "PBE0-D3(BJ)": 22.1, "r²SCAN-D4": 36.5}, {"member": "Rh(acac)(cod) + Al(CH3)2Cl → Rh(cod)Cl + Al(acac)(CH3)2 (acac is acetylacetonate, C5H7O2) (cod is 1,5-cyclooctadiene, C8H12)", "note": "Its own record has doubts.", "ωB97M-V": -40.9, "PW6B95-D3(BJ)": -49.8, "PBE0-D3(BJ)": -46.9, "r²SCAN-D4": -41.2}, {"member": "Ru(acac)2(CO)2 + Al(CH3)2Cl → Ru(acac)Cl(CO)2 + Al(acac)(CH3)2 (acac is acetylacetonate, C5H7O2)", "note": "Its own record has doubts.", "ωB97M-V": -24.3, "PW6B95-D3(BJ)": -35.7, "PBE0-D3(BJ)": -35.3, "r²SCAN-D4": -24.9}], "agreement": {"margin": 4.0, "all methods": {"on_each_member's_sign": {"agree": 9, "disagree": 0}, "on_each_pair's_order": {"agree": 34, "disagree": 0, "too_close_to_tell": 2}}, "PW6B95-D3(BJ) against ωB97M-V": {"on_each_member's_sign": {"agree": 9, "disagree": 0}, "on_each_pair's_order": {"agree": 34, "disagree": 0, "too_close_to_tell": 2}, "mean_difference": -5.09, "mean_absolute_difference_as_percent_of_the_mean_size": 13.4, "mean_absolute_difference_in_changes_between_members_as_percent_of_their_mean_size": 15.0}, "PBE0-D3(BJ) against ωB97M-V": {"on_each_member's_sign": {"agree": 9, "disagree": 0}, "on_each_pair's_order": {"agree": 34, "disagree": 0, "too_close_to_tell": 2}, "mean_difference": -2.53, "mean_absolute_difference_as_percent_of_the_mean_size": 12.7, "mean_absolute_difference_in_changes_between_members_as_percent_of_their_mean_size": 18.9}, "r²SCAN-D4 against ωB97M-V": {"on_each_member's_sign": {"agree": 9, "disagree": 0}, "on_each_pair's_order": {"agree": 34, "disagree": 0, "too_close_to_tell": 2}, "mean_difference": 0.533, "mean_absolute_difference_as_percent_of_the_mean_size": 11.3, "mean_absolute_difference_in_changes_between_members_as_percent_of_their_mean_size": 20.4}}}, {"quantity": "the enthalpy of the fastest path's highest saddle over the free reactants at 298 K, in kJ/mol", "methods_and_checks": ["Single points in def2-TZVPD in PySCF, on ωB97X-D3(BJ) structures (or in a few cases ωB97X-V's) that the learned potential OrbMol-v2 proposed, with harmonic thermal terms. Each is one reaction of free molecules in the gas, which was listed by rule, and the pair may react faster in another way. Against measurements on small molecules, ωB97M-V missed three of our five marks. Its reaction enthalpies are off by 7 kJ/mol on average (8%) in 27 cases with no transition metal, which passed, and by 20 (24%) in 14 with one, which missed. Its 16 rates of abstraction are off threefold on average, which passed. Its 12 other rates are off twentyfold, and their changes between like cases by 106%, which missed. The worst are its only two of transition metals: Ti(NMe2)4 with NH3 is ten million times too slow, for no known reason, and Fe(CO)4 with H2, which changes spin, 20,000 times too fast. Its 20 activation energies are off by 7 kJ/mol (42%), which missed. In that order CCSD(T), which lacks that Ti case, is off by 6%, 16%, elevenfold, eightfold and 21%. Four more cases have no calculated rate. Nearly all the rates are of silanes and germanes, and none is of Mo, W, Ru, Rh or Ir, nor of an exchange between centres, a silylation, an addition to an oxo or a transfer of O."], "members": [{"member": "Ir(acac)(CO)2 + Al(CH3)2Cl → IrCl(CO)2 + Al(acac)(CH3)2 (acac is acetylacetonate, C5H7O2)", "note": "Its own record has doubts.", "ωB97M-V": -52.6, "PW6B95-D3(BJ)": -45.7, "PBE0-D3(BJ)": -44.6, "r²SCAN-D4": -45.6}, {"member": "Ir(acac)(cod) + Al(CH3)2Cl → Ir(cod)Cl + Al(acac)(CH3)2 (acac is acetylacetonate, C5H7O2) (cod is 1,5-cyclooctadiene, C8H12)", "note": "Its own record has doubts.", "ωB97M-V": -85.3, "PW6B95-D3(BJ)": -91.1, "PBE0-D3(BJ)": -82.3, "r²SCAN-D4": -82.0}, {"member": "MoO2(acac)2 + Al(CH3)2Cl → MoO2(acac)Cl + Al(acac)(CH3)2 (acac is acetylacetonate, C5H7O2)", "note": "Its own record has doubts.", "ωB97M-V": -68.0, "PW6B95-D3(BJ)": -75.4, "PBE0-D3(BJ)": -69.2, "r²SCAN-D4": -68.5}, {"member": "Ni(acac)2 + Al(CH3)2Cl → Ni(acac)Cl + Al(acac)(CH3)2 (acac is acetylacetonate, C5H7O2) (Ni(acac)2 as a triplet) (Ni(acac)Cl as a triplet)", "note": "Its own record has doubts.", "ωB97M-V": -93.7, "PW6B95-D3(BJ)": -93.1, "PBE0-D3(BJ)": -80.7, "r²SCAN-D4": -87.2}, {"member": "Pt(acac)2 + Al(CH3)2Cl → Pt(acac)Cl + Al(acac)(CH3)2 (acac is acetylacetonate, C5H7O2)", "note": "Its own record has doubts.", "ωB97M-V": -18.9, "PW6B95-D3(BJ)": -13.9, "PBE0-D3(BJ)": -9.7, "r²SCAN-D4": -11.5}, {"member": "Rh(acac)(cod) + Al(CH3)2Cl → Rh(cod)Cl + Al(acac)(CH3)2 (acac is acetylacetonate, C5H7O2) (cod is 1,5-cyclooctadiene, C8H12)", "note": "Its own record has doubts.", "ωB97M-V": -42.6, "PW6B95-D3(BJ)": -47.7, "PBE0-D3(BJ)": -39.2, "r²SCAN-D4": -39.3}, {"member": "Ru(acac)2(CO)2 + Al(CH3)2Cl → Ru(acac)Cl(CO)2 + Al(acac)(CH3)2 (acac is acetylacetonate, C5H7O2)", "note": "Its own record has doubts.", "ωB97M-V": -44.6, "PW6B95-D3(BJ)": -48.7, "PBE0-D3(BJ)": -43.2, "r²SCAN-D4": -34.8}], "agreement": {"margin": 4.0, "all methods": {"on_each_member's_sign": {"agree": 7, "disagree": 0}, "on_each_pair's_order": {"agree": 17, "disagree": 0, "too_close_to_tell": 4}}, "PW6B95-D3(BJ) against ωB97M-V": {"on_each_member's_sign": {"agree": 7, "disagree": 0}, "on_each_pair's_order": {"agree": 17, "disagree": 0, "too_close_to_tell": 4}, "mean_difference": -1.41, "mean_absolute_difference_as_percent_of_the_mean_size": 8.6, "mean_absolute_difference_in_changes_between_members_as_percent_of_their_mean_size": 21.1}, "PBE0-D3(BJ) against ωB97M-V": {"on_each_member's_sign": {"agree": 7, "disagree": 0}, "on_each_pair's_order": {"agree": 18, "disagree": 0, "too_close_to_tell": 3}, "mean_difference": 5.26, "mean_absolute_difference_as_percent_of_the_mean_size": 9.7, "mean_absolute_difference_in_changes_between_members_as_percent_of_their_mean_size": 19.0}, "r²SCAN-D4 against ωB97M-V": {"on_each_member's_sign": {"agree": 7, "disagree": 0}, "on_each_pair's_order": {"agree": 20, "disagree": 0, "too_close_to_tell": 1}, "mean_difference": 5.26, "mean_absolute_difference_as_percent_of_the_mean_size": 9.3, "mean_absolute_difference_in_changes_between_members_as_percent_of_their_mean_size": 12.8}}}]}